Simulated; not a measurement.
{"material": "P6₃/mmc Zr(10-10) on P6₃/mmc YSF(0001)", "family": "metals on semiconductors and insulators", "design": {"substrate": "YSF", "film": "Zr", "fit": 1}, "method": "One abrupt interface between two stoichiometric slabs in vacuum, at 0 K, with the film strained to the substrate. Indices are on the axes of each space group's standard setting. Each crystal was relaxed beforehand in r²SCAN+rVV10 in VASP. The learned potential PET-MAD ranked its faces and endings, and with D3 chose the arrangement, and but for magnetic metals and some other magnets set the film's thinning and inner displacements and each slab's far face, which DFT holds as they are. r²SCAN+rVV10 in our DFT code (PAW, 480 eV, dipole correction) relaxed up to 6 Å on each side of the interface, and the same atoms of each slab alone, for up to three pairs of endings. The values are those of the pair with the highest work of separation less the cost of its two cuts, which is the potential's less what the bare slabs gain in DFT. Band edges are those of the unstrained bulk crystals in HSE06, plus any spin–orbit shift from r²SCAN in VASP, lined up by the atoms' potentials in each slab's middle, and followed to the interface along any field there.", "check_against_measurements": {"summary": "The barriers were compared with published measurements on 249 pairs, whatever face was measured and with a pair's two barriers related by its measured gap, and were 0.45 eV off for electrons and 0.53 for holes (root mean square), with the largest misses on wide gaps. Their differences between two substrates under one metal beat predicting none, though for electrons only narrowly without the gaps of over 5 eV, but those between two metals on one substrate didn't: they were 0.44 eV off against 0.38, though 70% of those measured at 0.2 eV or more had the right sign. The works were compared with those of 62 pairs, mostly from liquid drops on ceramics or glass and then raised by 28% (the median by which the solid metals' calculated surface energies exceed their liquids' measured surface tensions), and were 0.76 J/m² too high on average, most of all on nitrides, SiC and diamond, and their differences were worse than predicting none (1.04 against 0.54 J/m²). The dipole is unchecked. Where two metals' barriers were calculated to differ by 0.65 eV or more, the measured difference was typically a third of that, so a ranking of metals is the calculation's, and may not hold in real contacts. The 25 electron barriers that were calculated at 0.6 eV or less, with 1.5 eV or more for holes, were 0.5 eV too low on average. About a fifth of the library was added after this comparison: most of its magnets, ordered alloys and semimetals, every crystal of over 24 atoms, and those with Pr, Nd or a noble gas. Eleven electron barriers with those metals, seven of them Cr's, were then 0.77 eV off, or 0.43 without Cr on BN, which was 2.2 eV too low. Three more were stopped unfinished.", "properties": {"electron barrier": {"bar": "missed, with an error in a change of substrate of 0.63 eV, against a bar of 0.40 and 1.31 for predicting no change", "least_change_taken_as_resolved": "0.65 eV"}, "hole barrier": {"bar": "missed, with an error in a change of substrate of 0.80 eV, against a bar of 0.40 and 1.71 for predicting no change", "least_change_taken_as_resolved": "0.8 eV"}}, "failed": {"a barrier's change between two metals on one substrate": "an error of 0.44 eV, against a bar of 0.40 and 0.38 for predicting no change", "work of separation": "an error in a change of 1.04 J/m², against a bar of 0.45 and 0.54 for predicting no change"}}, "known_limit": "Against measurements of liquid metals on crystals with a gap, this method's works of separation did worse than predicting no change. They are those of ideal, clean faces, and can be many times the measured ones, above all on diamond, SiC and nitrides.", "warnings": ["Nothing tests how far the two crystals would react in time, or whether this interface could be grown. Other faces, endings or oxygen contents can give very different values."], "caution": "Some of these results are doubtful; see the notes after them.", "substrate": {"formula": "YSF", "space_group": "P6_3/mmc", "lattice_lengths_A": [4.027, 4.027, 16.708], "face": "(0001)", "cells_in_the_ending": 2, "outer_planes_before_relaxing": "YF₂, S₂ at 2.7 Å", "on_the_relaxed_bare_face": "each element's outermost atom lies at a depth of 0.0 Å for F, 1.5 Å for Y and 3.5 Å for S", "hse06_gap_eV": 3.53, "r2scan_rvv10_gap_without_spin_orbit_coupling_eV": 2.94, "spin_orbit_coupling_included": true, "bare_ionisation_energy_eV": 7.3, "bare_electron_affinity_eV": 3.77}, "film": {"formula": "Zr", "space_group": "P6_3/mmc", "lattice_lengths_A": [3.236, 3.236, 5.14], "face": "(10-10)", "cells_in_the_ending": 1, "outer_planes_before_relaxing": "Zr, Zr at 0.9 Å, Zr at 2.8 Å", "note": "The lattice lengths are the unstrained crystal's, and the bare levels the strained film's.", "bare_work_function_eV": 3.72}, "fit": "7 cells of Zr(10-10) on 8 of YSF(0001), with [1-211] along [5-4-10], in 112.3 Å² and 214 atoms; the film is strained by +0.4% and −3.9% in the plane and +1.7% along its normal", "values": {"electron_barrier_eV": 0.5, "hole_barrier_eV": 3.04, "work_of_separation_J_per_m2": 1.39, "shortest_distance_across_A": 2.07, "interface_dipole_eV": -0.54}, "standard_errors": {}, "definitions": {"electron_barrier_eV": "The substrate's conduction edge less the Fermi level.", "hole_barrier_eV": "The Fermi level less the substrate's valence edge.", "work_of_separation_J_per_m2": "The energy to part the interface into two relaxed slabs, with the film still strained.", "shortest_distance_across_A": "The shortest distance between an atom of the substrate and one of the film.", "interface_dipole_eV": "How far joining raises the film's levels against the substrate's, from where a common vacuum level puts them."}, "search": ["the learned potential PET-MAD, with D3's dispersion, relaxed 32 placings, and has a work of separation of 1.45 J/m² for this one", "YSF(0001) is made neutral by a partly filled outer plane, and ends, before relaxing and in 2 cells of its face, in YF₂, S₂ at 2.7 Å", "Zr ends, before relaxing and in one cell of its face, in Zr, Zr at 0.9 Å, Zr at 2.8 Å"], "other_endings": [], "bonding": "shortest distance across 2.07 Å (Zr–F, the film's atom first); contacts within 1.17 times their covalent radii and 0.7 Å of both atoms' shortest: Zr–F 9.8 per nm² at 2.07–2.50 Å, Zr–Y 3.6 per nm² at 3.42–3.53 Å", "structure": {"cell_A": [[-2.013, 10.462, 0.0], [-10.067, -3.487, 0.0], [0.0, 0.0, 53.76]], "symbols": "F Y F S S Y Y S S Y F F Y F F S S Y Y S S Y F F Y F F S S Y Y S S Y F F F Y F S S Y Y S S Y F F Y F F S S Y Y S S Y F F Y F F S S Y Y S S Y F F F Y F S S Y Y S S Y F F Y F F S S Y Y S S Y F F Y F F S S Y Y S S Y F F F Y F S S Y Y S S Y F F Y F F S S Y Y S S Y F F Y F F S S Y Y S S Y F F Zr Zr Zr Zr Zr Zr Zr Zr Zr Zr Zr Zr Zr Zr Zr Zr Zr Zr Zr Zr Zr Zr Zr Zr Zr Zr Zr Zr Zr Zr Zr Zr Zr Zr Zr Zr Zr Zr Zr Zr Zr Zr Zr Zr Zr Zr Zr Zr Zr Zr Zr Zr Zr Zr Zr Zr Zr Zr Zr Zr Zr Zr Zr Zr Zr Zr Zr Zr Zr Zr", "substrate_atoms": 144, "positions_from_the_learned_potential_A": [[-8.3, 0.14, 7.44], [-2.25, 8.27, 7.74], [-10.28, 5.96, 7.37], [-10.04, 1.14, 10.31], [-2.02, 8.14, 10.25], [-8.11, 0.03, 11.77], [-10.01, 3.45, 11.68], [-8.05, 2.32, 13.17], [-10.07, 5.81, 13.17], [-8.05, 2.32, 15.9], [-8.05, -0.0, 15.9], [-10.07, 1.16, 15.9], [-10.07, 5.81, 15.9], [-10.07, 3.49, 15.9], [-2.01, 8.14, 15.9], [-8.05, 2.32, 18.64], [-10.07, 5.81, 18.64], [-8.05, -0.0, 20.08], [-10.07, 3.49, 20.08], [-10.07, 1.16, 21.52], [-2.01, 8.14, 21.52], [-10.07, 1.16, 24.26], [-8.05, -0.0, 24.26], [-8.05, 2.32, 24.26], [-2.01, 8.14, 24.26], [-10.07, 3.49, 24.26], [-10.07, 5.81, 24.26], [-10.01, 1.18, 27.03], [-2.03, 8.14, 27.09], [-8.04, -0.03, 28.52], [-10.02, 3.5, 28.43], [-8.09, 2.24, 30.13], [-10.04, 5.84, 30.04], [-2.01, 8.3, 31.82], [-10.28, 3.53, 32.35], [-3.52, 6.72, 32.26], [-0.24, 0.14, 7.44], [-4.26, 4.78, 7.74], [-2.22, 5.96, 7.37], [-1.99, 1.14, 10.31], [-4.04, 4.66, 10.25], [-0.05, 0.03, 11.77], [-1.96, 3.45, 11.68], [-10.07, -1.16, 13.17], [-2.01, 5.81, 13.17], [-10.07, -1.16, 15.9], [0.0, 0.0, 15.9], [-2.01, 1.16, 15.9], [-2.01, 5.81, 15.9], [-2.01, 3.49, 15.9], [-4.03, 4.65, 15.9], [-10.07, -1.16, 18.64], [-2.01, 5.81, 18.64], [0.0, 0.0, 20.08], [-2.01, 3.49, 20.08], [-2.01, 1.16, 21.52], [-4.03, 4.65, 21.52], [-2.01, 1.16, 24.26], [0.0, 0.0, 24.26], [-10.07, -1.16, 24.26], [-4.03, 4.65, 24.26], [-2.01, 3.49, 24.26], [-2.01, 5.81, 24.26], [-2.04, 1.12, 27.03], [-4.1, 4.68, 27.07], [-10.05, -3.44, 28.44], [-2.02, 3.51, 28.33], [-10.15, -1.06, 29.93], [-1.89, 5.85, 29.97], [-10.07, 1.25, 31.74], [-9.52, -0.71, 33.0], [-1.84, 3.32, 32.17], [-6.28, 3.63, 7.44], [-8.29, -2.2, 7.74], [-6.25, -1.02, 7.37], [-8.03, 4.63, 10.31], [-8.06, -2.32, 10.25], [-6.09, 3.52, 11.77], [-8.0, 6.94, 11.68], [-6.04, 5.81, 13.17], [-6.04, -1.16, 13.17], [-6.04, 5.81, 15.9], [-6.04, 3.49, 15.9], [-8.05, 4.65, 15.9], [-6.04, -1.16, 15.9], [-8.05, 6.97, 15.9], [-8.05, -2.32, 15.9], [-6.04, 5.81, 18.64], [-6.04, -1.16, 18.64], [-6.04, 3.49, 20.08], [-8.05, 6.97, 20.08], [-8.05, 4.65, 21.52], [-8.05, -2.32, 21.52], [-8.05, 4.65, 24.26], [-6.04, 3.49, 24.26], [-6.04, 5.81, 24.26], [-8.05, -2.32, 24.26], [-8.05, 6.97, 24.26], [-6.04, -1.16, 24.26], [-8.0, 4.56, 27.03], [-8.09, -2.3, 27.01], [-6.05, 3.46, 28.61], [-8.06, 6.94, 28.28], [-6.16, 5.83, 29.96], [-6.1, -1.36, 29.97], [-7.75, 7.04, 31.87], [-7.89, 4.82, 32.69], [-0.22, 0.19, 31.97], [-4.27, 7.12, 7.44], [-6.28, 1.29, 7.74], [-4.24, 2.47, 7.37], [-6.01, 8.12, 10.31], [-6.05, 1.17, 10.25], [-4.08, 7.0, 11.77], [-3.97, -0.04, 11.68], [-4.03, 9.3, 13.17], [-4.03, 2.32, 13.17], [-4.03, 9.3, 15.9], [-4.03, 6.97, 15.9], [-6.04, 8.14, 15.9], [-4.03, 2.32, 15.9], [-4.03, -0.0, 15.9], [-6.04, 1.16, 15.9], [-4.03, 9.3, 18.64], [-4.03, 2.32, 18.64], [-4.03, 6.97, 20.08], [-4.03, -0.0, 20.08], [-6.04, 8.14, 21.52], [-6.04, 1.16, 21.52], [-6.04, 8.14, 24.26], [-4.03, 6.97, 24.26], [-4.03, 9.3, 24.26], [-6.04, 1.16, 24.26], [-4.03, -0.0, 24.26], [-4.03, 2.32, 24.26], [-5.99, 8.14, 27.04], [-6.06, 1.16, 27.1], [-4.06, 6.95, 28.53], [-4.09, -0.03, 28.48], [-3.99, 9.34, 30.02], [-3.93, 2.33, 29.89], [-2.36, 1.11, 31.75], [-5.86, 8.13, 32.12], [-4.41, 0.35, 32.06], [-4.43, 3.14, 46.39], [-7.44, 2.88, 45.41], [-5.44, 4.38, 43.63], [-8.46, 4.13, 42.62], [-4.44, 3.14, 40.8], [-7.45, 2.89, 39.8], [-5.48, 4.36, 38.01], [-8.47, 4.08, 36.81], [-4.54, 3.13, 35.23], [-7.37, 2.9, 33.88], [-10.47, 2.64, 46.39], [-3.42, 5.87, 45.41], [-11.48, 3.89, 43.63], [-4.43, 7.12, 42.62], [-10.48, 2.65, 40.8], [-3.43, 5.88, 39.8], [-11.44, 3.85, 38.0], [-4.48, 7.11, 37.02], [-10.39, 2.44, 35.11], [-3.47, 5.9, 34.18], [-2.41, 0.65, 46.39], [-5.43, 0.39, 45.41], [-3.43, 1.89, 43.63], [-6.45, 1.64, 42.62], [-2.42, 0.65, 40.8], [-5.44, 0.4, 39.8], [-3.41, 1.9, 37.96], [-6.52, 1.61, 36.8], [-2.33, 0.6, 35.29], [-5.27, 0.41, 33.96], [-8.45, 0.15, 46.39], [-1.4, 3.38, 45.41], [-9.47, 1.4, 43.63], [-2.42, 4.63, 42.62], [-8.46, 0.16, 40.8], [-1.41, 3.39, 39.8], [-9.47, 1.37, 37.95], [-2.49, 4.65, 36.99], [-8.41, 0.1, 34.76], [-1.59, 3.3, 34.31], [-2.41, 8.62, 46.39], [-5.43, 8.36, 45.41], [-3.43, 9.86, 43.63], [-4.43, -0.85, 42.62], [-2.42, 8.62, 40.8], [-5.44, 8.37, 39.8], [-3.43, 9.88, 38.05], [-4.44, -0.84, 36.92], [-2.41, 8.52, 35.34], [-5.46, 8.34, 34.13], [-8.45, 8.12, 46.39], [-9.46, -2.6, 45.41], [-7.45, -1.1, 43.63], [-10.47, -1.35, 42.62], [-8.46, 8.13, 40.8], [-9.47, -2.59, 39.8], [-7.42, -1.1, 37.95], [-10.32, -1.34, 36.89], [-8.51, 8.07, 35.13], [-9.52, -2.88, 33.94], [-6.44, 5.63, 46.39], [-9.46, 5.37, 45.41], [-7.45, 6.88, 43.63], [-10.47, 6.62, 42.62], [-6.45, 5.64, 40.8], [-9.47, 5.38, 39.8], [-7.46, 6.85, 37.98], [-10.48, 6.6, 36.92], [-6.48, 5.65, 35.23], [-9.58, 5.21, 34.11]], "relaxed_positions_A": [[-8.3, 0.14, 7.44], [-2.25, 8.27, 7.74], [-10.28, 5.96, 7.37], [-10.04, 1.14, 10.31], [-2.02, 8.14, 10.25], [-8.11, 0.03, 11.77], [-10.01, 3.45, 11.68], [-8.05, 2.32, 13.17], [-10.07, 5.81, 13.17], [-8.05, 2.32, 15.9], [-8.05, 0.0, 15.9], [-10.07, 1.16, 15.9], [-10.07, 5.81, 15.9], [-10.07, 3.49, 15.9], [-2.01, 8.14, 15.9], [-8.05, 2.32, 18.64], [-10.07, 5.81, 18.64], [-8.05, 0.0, 20.08], [-10.07, 3.49, 20.08], [-10.07, 1.16, 21.52], [-2.01, 8.14, 21.52], [-10.07, 1.16, 24.26], [-8.05, 0.0, 24.26], [-8.05, 2.32, 24.26], [-2.01, 8.14, 24.26], [-10.07, 3.49, 24.26], [-10.07, 5.81, 24.26], [-10.01, 1.21, 26.96], [-2.04, 8.17, 27.04], [-8.03, -0.01, 28.47], [-10.03, 3.53, 28.4], [-8.11, 2.28, 30.03], [-10.04, 5.86, 29.96], [-2.06, 8.33, 31.83], [-10.26, 3.62, 32.24], [-3.51, 6.67, 32.19], [-0.24, 0.14, 7.44], [-4.26, 4.78, 7.74], [-2.22, 5.96, 7.37], [-1.99, 1.14, 10.31], [-4.04, 4.66, 10.25], [-0.05, 0.03, 11.77], [-1.96, 3.45, 11.68], [-10.07, -1.16, 13.17], [-2.01, 5.81, 13.17], [-10.07, -1.16, 15.9], [0.0, 0.0, 15.9], [-2.01, 1.16, 15.9], [-2.01, 5.81, 15.9], [-2.01, 3.49, 15.9], [-4.03, 4.65, 15.9], [-10.07, -1.16, 18.64], [-2.01, 5.81, 18.64], [0.0, 0.0, 20.08], [-2.01, 3.49, 20.08], [-2.01, 1.16, 21.52], [-4.03, 4.65, 21.52], [-2.01, 1.16, 24.26], [0.0, 0.0, 24.26], [-10.07, -1.16, 24.26], [-4.03, 4.65, 24.26], [-2.01, 3.49, 24.26], [-2.01, 5.81, 24.26], [-2.03, 1.13, 26.99], [-4.1, 4.7, 27.02], [-10.05, -3.42, 28.44], [-2.01, 3.52, 28.3], [-10.13, -1.02, 29.85], [-1.89, 5.86, 29.9], [-10.08, 1.29, 31.74], [-9.54, -0.69, 32.94], [-1.82, 3.33, 32.1], [-6.28, 3.63, 7.44], [-8.29, -2.2, 7.74], [-6.25, -1.02, 7.37], [-8.03, 4.63, 10.31], [-8.06, -2.32, 10.25], [-6.09, 3.52, 11.77], [-8.0, 6.94, 11.68], [-6.04, 5.81, 13.17], [-6.04, -1.16, 13.17], [-6.04, 5.81, 15.9], [-6.04, 3.49, 15.9], [-8.05, 4.65, 15.9], [-6.04, -1.16, 15.9], [-8.05, 6.97, 15.9], [-8.05, -2.32, 15.9], [-6.04, 5.81, 18.64], [-6.04, -1.16, 18.64], [-6.04, 3.49, 20.08], [-8.05, 6.97, 20.08], [-8.05, 4.65, 21.52], [-8.05, -2.32, 21.52], [-8.05, 4.65, 24.26], [-6.04, 3.49, 24.26], [-6.04, 5.81, 24.26], [-8.05, -2.32, 24.26], [-8.05, 6.97, 24.26], [-6.04, -1.16, 24.26], [-7.99, 4.58, 26.97], [-8.09, -2.29, 26.96], [-6.04, 3.47, 28.59], [-8.06, 6.96, 28.25], [-6.16, 5.85, 29.89], [-6.09, -1.33, 29.88], [-7.79, 7.04, 31.87], [-7.86, 4.82, 32.7], [-0.24, 0.23, 31.88], [-4.27, 7.12, 7.44], [-6.28, 1.29, 7.74], [-4.24, 2.47, 7.37], [-6.01, 8.12, 10.31], [-6.05, 1.17, 10.25], [-4.08, 7.0, 11.77], [-3.97, -0.04, 11.68], [-4.03, 9.3, 13.17], [-4.03, 2.32, 13.17], [-4.03, 9.3, 15.9], [-4.03, 6.97, 15.9], [-6.04, 8.14, 15.9], [-4.03, 2.32, 15.9], [-4.03, 0.0, 15.9], [-6.04, 1.16, 15.9], [-4.03, 9.3, 18.64], [-4.03, 2.32, 18.64], [-4.03, 6.97, 20.08], [-4.03, 0.0, 20.08], [-6.04, 8.14, 21.52], [-6.04, 1.16, 21.52], [-6.04, 8.14, 24.26], [-4.03, 6.97, 24.26], [-4.03, 9.3, 24.26], [-6.04, 1.16, 24.26], [-4.03, 0.0, 24.26], [-4.03, 2.32, 24.26], [-5.98, 8.16, 26.99], [-6.04, 1.18, 27.04], [-4.06, 6.96, 28.52], [-4.09, -0.02, 28.48], [-4.0, 9.35, 29.97], [-3.92, 2.35, 29.85], [-2.38, 1.12, 31.82], [-5.89, 8.07, 32.07], [-4.44, 0.35, 32.01], [-4.43, 3.08, 46.34], [-7.45, 2.83, 45.35], [-5.45, 4.33, 43.58], [-8.46, 4.08, 42.57], [-4.44, 3.09, 40.75], [-7.46, 2.83, 39.75], [-5.48, 4.31, 37.94], [-8.47, 4.01, 36.81], [-4.5, 3.07, 35.19], [-7.28, 2.83, 33.87], [-10.47, 2.58, 46.34], [-3.42, 5.82, 45.35], [-11.49, 3.83, 43.58], [-4.44, 7.06, 42.57], [-10.48, 2.59, 40.75], [-3.43, 5.82, 39.75], [-11.46, 3.84, 37.94], [-4.47, 7.07, 36.97], [-10.42, 2.46, 35.05], [-3.46, 5.85, 34.1], [-2.42, 0.59, 46.34], [-5.44, 0.34, 45.35], [-3.43, 1.84, 43.58], [-6.45, 1.58, 42.57], [-2.43, 0.6, 40.75], [-5.45, 0.34, 39.75], [-3.41, 1.86, 37.92], [-6.52, 1.52, 36.82], [-2.33, 0.58, 35.19], [-5.29, 0.35, 33.91], [-8.46, 0.09, 46.34], [-1.41, 3.33, 45.35], [-9.47, 1.34, 43.58], [-2.42, 4.57, 42.57], [-8.47, 0.1, 40.75], [-1.42, 3.33, 39.75], [-9.5, 1.34, 37.92], [-2.47, 4.62, 36.96], [-8.4, 0.11, 34.69], [-1.54, 3.29, 34.27], [-2.42, 8.56, 46.34], [-5.44, 8.31, 45.35], [-3.43, 9.81, 43.58], [-4.44, -0.91, 42.57], [-2.43, 8.57, 40.75], [-5.45, 8.31, 39.75], [-3.43, 9.84, 37.99], [-4.44, -0.89, 36.91], [-2.44, 8.52, 35.24], [-5.5, 8.28, 34.09], [-8.46, 8.06, 46.34], [-9.46, -2.65, 45.35], [-7.46, -1.15, 43.58], [-10.48, -1.4, 42.57], [-8.47, 8.07, 40.75], [-9.47, -2.65, 39.75], [-7.41, -1.18, 37.91], [-10.31, -1.39, 36.86], [-8.49, 8.07, 35.07], [-9.49, -2.86, 33.85], [-6.45, 5.57, 46.34], [-9.46, 5.32, 45.35], [-7.46, 6.82, 43.58], [-10.48, 6.57, 42.57], [-6.46, 5.58, 40.75], [-9.47, 5.32, 39.75], [-7.45, 6.79, 37.91], [-10.47, 6.56, 36.87], [-6.5, 5.58, 35.14], [-9.64, 5.15, 34.03]], "largest_force_eV_per_A": 0.02}, "notes_on_the_results": {"warnings": ["YSF's bare levels, and so the dipole, are those of its partly filled plane, and may be far from a real surface's. So may the line-up, where the crystals hardly bond.", "The joined cell has rearranged, moving an atom of F in YSF by 2.7 Å, and another search could end elsewhere.", "The crystals have begun to react or mix, and the values include that. These atoms have lost at least half of their shortest bonds to their own crystal, and are bonded to the other: 2 F of YSF (from Y to Zr) and 1 Y of YSF (from F to Zr).", "Alone, the slab of YSF has rearranged, moving an atom of F by 3.1 Å. Its bare levels are that slab's, and the work is measured against it."]}, "run_times": ["structure search with the learned potential PET-MAD and D3 (214 atoms): 627 s on 16 vCPUs (AMD EPYC).", "r²SCAN+rVV10 potentials and edges of a bulk crystal in our DFT code (12 atoms): 7 s on 16 vCPUs (AMD EPYC).", "HSE06 band edges of a bulk crystal in our DFT code (12 atoms): 9 s on 16 vCPUs (AMD EPYC).", "r²SCAN+rVV10 relaxation of a slab in our DFT code, 3 runs (70 to 214 atoms): 55 to 2,367 s each on 16 vCPUs (Intel Xeon).", "r²SCAN+rVV10 single point of a slab in our DFT code (214 atoms): 553 s on 60 vCPUs (AMD EPYC).", "r²SCAN+rVV10 single point of a slab in our DFT code, 2 runs (70 to 144 atoms): 66 to 507 s each on 16 vCPUs (Intel Xeon)."]}